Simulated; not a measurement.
{"series": "Pd clusters on α-cristobalite SiO₂(101) with 4.9 single silanols per nm²", "what_changes": "the number of atoms", "about": "These values are gathered from the members' own records, and the series may have further members that aren't given here. A pair of members is compared in the methods that have both. The methods disagree on it if two put it in opposite orders, each by more than any stated margin, and it's otherwise too close to tell if one is within that margin. Signs are counted likewise. A percentage is null where the mean size is within the margin. Agreement between methods doesn't show that they're right.", "quantities": [{"quantity": "heaped less flat, for the whole cluster (positive if flat is lower), in eV", "methods_and_checks": ["Slab DFT in our DFT code, on the lowest flat and heaped clusters that a search with learned potentials and DFT found. Each semilocal method relaxed those, and any hybrid's or VASP's values are single points. A positive binding is a gain. One that breaks or much stretches a bond of the slab counts as reacted, and is used only where no other was found, or where most clusters react. A cluster is heaped if an atom sits on top of others, or stands over 1.2 Å above one and clearly further from the slab, so an upright one counts. Any other is called flat, and can be tilted, puckered or even three-dimensional. Either may be a saddle. This method missed our own marks against measurements. In r²SCAN+rVV10, dimers' binding on metals had a median error of 47% (0.09 eV; always guessing the measured median gives 34%), too strong in 6 of 14, with the right sign in 10 of 11 changes over 0.1 eV. Lone atoms' binding, nearly all on metals, had a median error of 26% (0.53 eV; always guessing the measured median gives 15%), too strong in 21 of 26, with the right sign in 48 of 62 changes over 0.1 eV. Whether the flat cluster of six is the lower gave the observed wetting in 50 of 59 pairs, and wrongly said 'wets' in 9 and 'does not wet' in 0, while guessing that metals alone are wetted gets 50. No nitride, silica or passivated face was among these. The search can miss a form's lowest cluster, and the slab, its mesh or a sheet's cell can be too small. A search of twice the effort from another seed, on 25 random pairs whose surface mostly stays intact, ended over 0.1 eV lower for 8 of 129 structures and as much higher for 1 (by at most 1.2 eV, or 11% of that one's binding against free atoms). It found 6 forms that the first hadn't, and missed 3. With a denser mesh (and a metal one layer thicker) or a wider sheet, the binding per atom of 12 clusters of four against free atoms moved by at most 0.09 eV (2%). Heaped less flat moved by at most 0.11 eV (10% of its mean size), but for one case whose new search missed the lowest heap, by 2.0 eV."], "members": [{"member": "2 atoms", "note": "Its own record lists doubts.", "r²SCAN+rVV10": 0.82, "rev-vdW-DF2": 0.77, "HSE06+D3(BJ)": 0.57}, {"member": "3 atoms", "note": "Its flat form's atoms differ in height by 1.6 Å, so that form isn't a level layer. A reacted structure lies 0.5 eV lower in r²SCAN+rVV10. Its own record lists doubts.", "r²SCAN+rVV10": -0.08, "rev-vdW-DF2": -0.12}, {"member": "4 atoms", "note": "Its flat form's atoms differ in height by 1.7 Å, so that form isn't a level layer. Its own record lists doubts.", "r²SCAN+rVV10": -1.53, "PBEsol": -1.49, "rev-vdW-DF2": -1.57, "HSE06+D3(BJ)": -1.52}, {"member": "5 atoms", "note": "Its flat form's atoms differ in height by 1.8 Å, so that form isn't a level layer. Its own record lists doubts.", "r²SCAN+rVV10": -0.47}], "agreement": {"margin": 0.05, "all methods": {"on_each_member's_sign": {"agree": 3, "disagree": 0}, "on_each_pair's_order": {"agree": 3, "disagree": 0}}, "rev-vdW-DF2 against r²SCAN+rVV10": {"on_each_member's_sign": {"agree": 3, "disagree": 0}, "on_each_pair's_order": {"agree": 3, "disagree": 0}, "mean_difference": -0.0433, "mean_absolute_difference_as_percent_of_the_mean_size": 5.3, "mean_absolute_difference_in_changes_between_members_as_percent_of_their_mean_size": 0.4}, "HSE06+D3(BJ) against r²SCAN+rVV10": {"on_each_member's_sign": {"agree": 2, "disagree": 0}, "on_each_pair's_order": {"agree": 1, "disagree": 0}, "mean_difference": -0.12, "mean_absolute_difference_as_percent_of_the_mean_size": 11.1, "mean_absolute_difference_in_changes_between_members_as_percent_of_their_mean_size": 11.1}}}, {"quantity": "binding of the last atom, against a lone adatom, in eV", "methods_and_checks": ["Slab DFT in our DFT code, on the lowest flat and heaped clusters that a search with learned potentials and DFT found. Each semilocal method relaxed those, and any hybrid's or VASP's values are single points. A positive binding is a gain. One that breaks or much stretches a bond of the slab counts as reacted, and is used only where no other was found, or where most clusters react. A cluster is heaped if an atom sits on top of others, or stands over 1.2 Å above one and clearly further from the slab, so an upright one counts. Any other is called flat, and can be tilted, puckered or even three-dimensional. Either may be a saddle. This method missed our own marks against measurements. In r²SCAN+rVV10, dimers' binding on metals had a median error of 47% (0.09 eV; always guessing the measured median gives 34%), too strong in 6 of 14, with the right sign in 10 of 11 changes over 0.1 eV. Lone atoms' binding, nearly all on metals, had a median error of 26% (0.53 eV; always guessing the measured median gives 15%), too strong in 21 of 26, with the right sign in 48 of 62 changes over 0.1 eV. Whether the flat cluster of six is the lower gave the observed wetting in 50 of 59 pairs, and wrongly said 'wets' in 9 and 'does not wet' in 0, while guessing that metals alone are wetted gets 50. No nitride, silica or passivated face was among these. The search can miss a form's lowest cluster, and the slab, its mesh or a sheet's cell can be too small. A search of twice the effort from another seed, on 25 random pairs whose surface mostly stays intact, ended over 0.1 eV lower for 8 of 129 structures and as much higher for 1 (by at most 1.2 eV, or 11% of that one's binding against free atoms). It found 6 forms that the first hadn't, and missed 3. With a denser mesh (and a metal one layer thicker) or a wider sheet, the binding per atom of 12 clusters of four against free atoms moved by at most 0.09 eV (2%). Heaped less flat moved by at most 0.11 eV (10% of its mean size), but for one case whose new search missed the lowest heap, by 2.0 eV."], "members": [{"member": "2 atoms", "note": "Its own record lists doubts.", "r²SCAN+rVV10": 0.52, "PBEsol": 0.38, "rev-vdW-DF2": 0.53, "HSE06+D3(BJ)": 0.37}, {"member": "3 atoms", "note": "Its flat form's atoms differ in height by 1.6 Å, so that form isn't a level layer. A reacted structure lies 0.5 eV lower in r²SCAN+rVV10. Its own record lists doubts.", "r²SCAN+rVV10": 1.04, "PBEsol": 0.75, "rev-vdW-DF2": 1.24}, {"member": "4 atoms", "note": "Its flat form's atoms differ in height by 1.7 Å, so that form isn't a level layer. Its own record lists doubts.", "r²SCAN+rVV10": 1.88, "PBEsol": 1.52, "rev-vdW-DF2": 1.63}, {"member": "5 atoms", "note": "Its flat form's atoms differ in height by 1.8 Å, so that form isn't a level layer. Its own record lists doubts.", "r²SCAN+rVV10": 1.27, "PBEsol": 1.23, "rev-vdW-DF2": 1.4}, {"member": "6 atoms", "note": "Its own record lists doubts.", "r²SCAN+rVV10": 1.53, "PBEsol": 1.46, "rev-vdW-DF2": 1.55}], "agreement": {"margin": 0.05, "all methods": {"on_each_member's_sign": {"agree": 5, "disagree": 0}, "on_each_pair's_order": {"agree": 10, "disagree": 0}}, "PBEsol against r²SCAN+rVV10": {"on_each_member's_sign": {"agree": 5, "disagree": 0}, "on_each_pair's_order": {"agree": 10, "disagree": 0}, "mean_difference": -0.18, "mean_absolute_difference_as_percent_of_the_mean_size": 14.4, "mean_absolute_difference_in_changes_between_members_as_percent_of_their_mean_size": 26.8}, "rev-vdW-DF2 against r²SCAN+rVV10": {"on_each_member's_sign": {"agree": 5, "disagree": 0}, "on_each_pair's_order": {"agree": 10, "disagree": 0}, "mean_difference": 0.022, "mean_absolute_difference_as_percent_of_the_mean_size": 9.8, "mean_absolute_difference_in_changes_between_members_as_percent_of_their_mean_size": 31.8}}}, {"quantity": "energy per atom over the bulk metal, in eV", "methods_and_checks": ["Slab DFT in our DFT code, on the lowest flat and heaped clusters that a search with learned potentials and DFT found. Each semilocal method relaxed those, and any hybrid's or VASP's values are single points. A positive binding is a gain. One that breaks or much stretches a bond of the slab counts as reacted, and is used only where no other was found, or where most clusters react. A cluster is heaped if an atom sits on top of others, or stands over 1.2 Å above one and clearly further from the slab, so an upright one counts. Any other is called flat, and can be tilted, puckered or even three-dimensional. Either may be a saddle. This method missed our own marks against measurements. In r²SCAN+rVV10, dimers' binding on metals had a median error of 47% (0.09 eV; always guessing the measured median gives 34%), too strong in 6 of 14, with the right sign in 10 of 11 changes over 0.1 eV. Lone atoms' binding, nearly all on metals, had a median error of 26% (0.53 eV; always guessing the measured median gives 15%), too strong in 21 of 26, with the right sign in 48 of 62 changes over 0.1 eV. Whether the flat cluster of six is the lower gave the observed wetting in 50 of 59 pairs, and wrongly said 'wets' in 9 and 'does not wet' in 0, while guessing that metals alone are wetted gets 50. No nitride, silica or passivated face was among these. The search can miss a form's lowest cluster, and the slab, its mesh or a sheet's cell can be too small. A search of twice the effort from another seed, on 25 random pairs whose surface mostly stays intact, ended over 0.1 eV lower for 8 of 129 structures and as much higher for 1 (by at most 1.2 eV, or 11% of that one's binding against free atoms). It found 6 forms that the first hadn't, and missed 3. With a denser mesh (and a metal one layer thicker) or a wider sheet, the binding per atom of 12 clusters of four against free atoms moved by at most 0.09 eV (2%). Heaped less flat moved by at most 0.11 eV (10% of its mean size), but for one case whose new search missed the lowest heap, by 2.0 eV."], "members": [{"member": "2 atoms", "note": "Its own record lists doubts.", "r²SCAN+rVV10": 2.72, "PBEsol": 2.65, "rev-vdW-DF2": 2.61}, {"member": "3 atoms", "note": "Its flat form's atoms differ in height by 1.6 Å, so that form isn't a level layer. A reacted structure lies 0.5 eV lower in r²SCAN+rVV10. Its own record lists doubts.", "r²SCAN+rVV10": 2.46, "PBEsol": 2.47, "rev-vdW-DF2": 2.28}, {"member": "4 atoms", "note": "Its flat form's atoms differ in height by 1.7 Å, so that form isn't a level layer. Its own record lists doubts.", "r²SCAN+rVV10": 2.12, "PBEsol": 2.18, "rev-vdW-DF2": 2.02}, {"member": "5 atoms", "note": "Its flat form's atoms differ in height by 1.8 Å, so that form isn't a level layer. Its own record lists doubts.", "r²SCAN+rVV10": 2.04, "PBEsol": 2.07, "rev-vdW-DF2": 1.91}, {"member": "6 atoms", "note": "Its own record lists doubts.", "r²SCAN+rVV10": 1.94, "PBEsol": 1.95, "rev-vdW-DF2": 1.81}], "agreement": {"margin": 0.04, "all methods": {"on_each_member's_sign": {"agree": 5, "disagree": 0}, "on_each_pair's_order": {"agree": 10, "disagree": 0}}, "PBEsol against r²SCAN+rVV10": {"on_each_member's_sign": {"agree": 5, "disagree": 0}, "on_each_pair's_order": {"agree": 10, "disagree": 0}, "mean_difference": 0.008, "mean_absolute_difference_as_percent_of_the_mean_size": 1.6, "mean_absolute_difference_in_changes_between_members_as_percent_of_their_mean_size": 14.1}, "rev-vdW-DF2 against r²SCAN+rVV10": {"on_each_member's_sign": {"agree": 5, "disagree": 0}, "on_each_pair's_order": {"agree": 10, "disagree": 0}, "mean_difference": -0.13, "mean_absolute_difference_as_percent_of_the_mean_size": 5.8, "mean_absolute_difference_in_changes_between_members_as_percent_of_their_mean_size": 9.1}}}]}